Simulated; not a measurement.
{"series": "Guests between the atoms in In4AsP3 (P-43m)", "what_changes": "the guest", "about": "These values are gathered from the members' own records, and the series may have further members that aren't given here. A pair of members is compared in the methods that have both. The methods disagree on it if two put it in opposite orders, each by more than any stated margin, and it's otherwise too close to tell if one is within that margin. Signs are counted likewise. A percentage is null where the mean size is within the margin. Agreement between methods doesn't show that they're right.", "quantities": [{"quantity": "the donor level, at which it stops being positive, in eV below the conduction-band bottom", "methods_and_checks": ["Each member is one guest atom in a supercell at one k-point, corrected for the cell's size, and usually by a larger cell in r²SCAN, which in narrow gaps has four. With VASP its structures were searched for in PBEsol and relaxed in r²SCAN, with rVV10 where that is named. The hybrids HSE06 and DD-RSH-CAM, in our DFT code, start mainly from those and from each other's, and r²SCAN's levels are set against HSE06's band edges, so the three aren't independent. Spin–orbit coupling is left out. Where an element has several sites, members may be on different ones. A value that isn't settled is left out, and the members' own records have further doubts. On 104 measured levels r²SCAN was 14% of the gap off on average, which passed our mark. It missed on 3d metals on a site and in Ge. On 105 measured levels HSE06 was 13% of the gap off on average, which passed our mark. It missed on 3d metals on a site, on interstitials and in Ge. On 98 measured levels DD-RSH-CAM was 16% of the gap off on average, which passed our mark. It missed on 3d metals on a site, on interstitials, in Ge, on single acceptors, on interstitial hydrogen and on 3d metals. The tests of the method as it's run here weren't blind: the calculation, and our rules for which values count, were refined after results on those cases had been seen, though nothing was fitted to them. In earlier blind tests against measurement, all three passed our mark on hydrogen and missed it on single donors, and r²SCAN passed it on 3d metals and missed it on single acceptors. A level in the gap is never negative, so the tally of signs says nothing here."], "members": [{"member": "H", "note": "It is (+1/−1) in each method.", "r²SCAN+rVV10": 0.11, "HSE06": 0.03, "DD-RSH-CAM": 0.06}, {"member": "Li", "note": "A hydrogen-like model gives it in each method.", "r²SCAN+rVV10": 0.01, "HSE06": 0.0, "DD-RSH-CAM": 0.0}, {"member": "B", "note": "A hydrogen-like model gives it in HSE06 and DD-RSH-CAM.", "r²SCAN+rVV10": 0.06, "HSE06": 0.0, "DD-RSH-CAM": 0.0}, {"member": "C", "r²SCAN+rVV10": 0.6, "HSE06": 0.6, "DD-RSH-CAM": 0.58}, {"member": "N", "r²SCAN+rVV10": 0.78, "HSE06": 0.83, "DD-RSH-CAM": 0.77}, {"member": "O", "note": "It is (+2/0) in DD-RSH-CAM. None was found in r²SCAN+rVV10 and HSE06. It was also given starting structures that our other runs suggested, which other members may have lacked.", "DD-RSH-CAM": 1.16}, {"member": "F", "note": "It is (+1/−1) in HSE06 and DD-RSH-CAM. None was found in r²SCAN+rVV10.", "HSE06": 0.95, "DD-RSH-CAM": 0.95}, {"member": "Na", "note": "A hydrogen-like model gives it in each method.", "r²SCAN+rVV10": 0.01, "HSE06": 0.0, "DD-RSH-CAM": 0.0}, {"member": "Mg", "note": "A hydrogen-like model gives it in each method.", "r²SCAN+rVV10": 0.01, "HSE06": 0.0, "DD-RSH-CAM": 0.0}, {"member": "Al", "note": "A hydrogen-like model gives it in each method.", "r²SCAN+rVV10": 0.01, "HSE06": 0.0, "DD-RSH-CAM": 0.0}, {"member": "Cl", "note": "It is (+1/−1) in each method.", "r²SCAN+rVV10": 0.28, "HSE06": 0.21, "DD-RSH-CAM": 0.25}, {"member": "Ar", "note": "It is (+2/0) in each method. Its charges are probably the host's.", "r²SCAN+rVV10": 0.9, "HSE06": 0.86, "DD-RSH-CAM": 0.87}, {"member": "K", "note": "A hydrogen-like model gives it in each method.", "r²SCAN+rVV10": 0.01, "HSE06": 0.0, "DD-RSH-CAM": 0.0}, {"member": "Mn", "note": "None is counted, though there may be one, in r²SCAN+rVV10. It isn't settled in HSE06 and DD-RSH-CAM."}, {"member": "Ni", "note": "It isn't settled in DD-RSH-CAM.", "r²SCAN+rVV10": 0.59, "HSE06": 0.15}, {"member": "Cu", "note": "A hydrogen-like model gives it in each method.", "r²SCAN+rVV10": 0.01, "HSE06": 0.0, "DD-RSH-CAM": 0.0}, {"member": "Zn", "note": "A hydrogen-like model gives it in HSE06 and DD-RSH-CAM. It isn't settled in r²SCAN+rVV10.", "HSE06": 0.0, "DD-RSH-CAM": 0.0}, {"member": "Ru", "r²SCAN+rVV10": 0.46, "HSE06": 0.39, "DD-RSH-CAM": 0.23}, {"member": "Pd", "r²SCAN+rVV10": 0.94, "HSE06": 1.01, "DD-RSH-CAM": 1.02}, {"member": "Ag", "note": "A hydrogen-like model gives it in each method.", "r²SCAN+rVV10": 0.01, "HSE06": 0.0, "DD-RSH-CAM": 0.0}, {"member": "W", "note": "It isn't settled in HSE06 and DD-RSH-CAM. It was also given starting structures that our other runs suggested, which other members may have lacked. At a charge of +2, +1 and 0 it has taken one In's site in r²SCAN+rVV10, so the atom without a site is the host's.", "r²SCAN+rVV10": 0.05}, {"member": "Pt", "r²SCAN+rVV10": 0.79, "HSE06": 0.8, "DD-RSH-CAM": 0.85}, {"member": "Au", "note": "A hydrogen-like model gives it in each method.", "r²SCAN+rVV10": 0.01, "HSE06": 0.0, "DD-RSH-CAM": 0.0}], "agreement": {"margin": 0.05, "all methods": {"on_each_member's_sign": {"agree": 9, "disagree": 0, "too_close_to_tell": 11}, "on_each_pair's_order": {"agree": 125, "disagree": 2, "too_close_to_tell": 61}}, "DD-RSH-CAM against HSE06": {"on_each_member's_sign": {"agree": 8, "disagree": 0, "too_close_to_tell": 11}, "on_each_pair's_order": {"agree": 112, "disagree": 0, "too_close_to_tell": 59}, "mean_difference": -0.00526, "mean_absolute_difference_as_percent_of_the_mean_size": 6.7, "mean_absolute_difference_in_changes_between_members_as_percent_of_their_mean_size": 8.8}, "r²SCAN+rVV10 against HSE06": {"on_each_member's_sign": {"agree": 8, "disagree": 0, "too_close_to_tell": 10}, "on_each_pair's_order": {"agree": 102, "disagree": 2, "too_close_to_tell": 49}, "mean_difference": 0.0394, "mean_absolute_difference_as_percent_of_the_mean_size": 19.9, "mean_absolute_difference_in_changes_between_members_as_percent_of_their_mean_size": 22.1}}}, {"quantity": "the acceptor level, at which it turns negative, in eV above the valence-band top", "methods_and_checks": ["Each member is one guest atom in a supercell at one k-point, corrected for the cell's size, and usually by a larger cell in r²SCAN, which in narrow gaps has four. With VASP its structures were searched for in PBEsol and relaxed in r²SCAN, with rVV10 where that is named. The hybrids HSE06 and DD-RSH-CAM, in our DFT code, start mainly from those and from each other's, and r²SCAN's levels are set against HSE06's band edges, so the three aren't independent. Spin–orbit coupling is left out. Where an element has several sites, members may be on different ones. A value that isn't settled is left out, and the members' own records have further doubts. On 104 measured levels r²SCAN was 14% of the gap off on average, which passed our mark. It missed on 3d metals on a site and in Ge. On 105 measured levels HSE06 was 13% of the gap off on average, which passed our mark. It missed on 3d metals on a site, on interstitials and in Ge. On 98 measured levels DD-RSH-CAM was 16% of the gap off on average, which passed our mark. It missed on 3d metals on a site, on interstitials, in Ge, on single acceptors, on interstitial hydrogen and on 3d metals. The tests of the method as it's run here weren't blind: the calculation, and our rules for which values count, were refined after results on those cases had been seen, though nothing was fitted to them. In earlier blind tests against measurement, all three passed our mark on hydrogen and missed it on single donors, and r²SCAN passed it on 3d metals and missed it on single acceptors. A level in the gap is never negative, so the tally of signs says nothing here."], "members": [{"member": "H", "note": "It is (+1/−1) in each method.", "r²SCAN+rVV10": 1.04, "HSE06": 1.12, "DD-RSH-CAM": 1.12}, {"member": "Li", "note": "None was found in each method."}, {"member": "B", "note": "None was found in HSE06 and DD-RSH-CAM. None is counted, though there may be one, in r²SCAN+rVV10."}, {"member": "C", "note": "None was found in each method."}, {"member": "N", "note": "None was found in each method."}, {"member": "O", "note": "None was found in each method. It was also given starting structures that our other runs suggested, which other members may have lacked."}, {"member": "F", "note": "It is (+1/−1) in HSE06 and DD-RSH-CAM. A hydrogen-like model gives it in r²SCAN+rVV10.", "r²SCAN+rVV10": 0.04, "HSE06": 0.19, "DD-RSH-CAM": 0.22}, {"member": "Na", "note": "None was found in each method."}, {"member": "Mg", "note": "None is counted, though there may be one, in each method."}, {"member": "Al", "note": "None was found in each method."}, {"member": "Cl", "note": "It is (+1/−1) in each method.", "r²SCAN+rVV10": 0.87, "HSE06": 0.93, "DD-RSH-CAM": 0.93}, {"member": "Ar", "note": "None was found in each method. Its charges are probably the host's."}, {"member": "K", "note": "None was found in each method."}, {"member": "Ti", "note": "None is counted, though there may be one, in r²SCAN+rVV10 and HSE06. It isn't settled in DD-RSH-CAM."}, {"member": "Cr", "note": "None is counted, though there may be one, in each method."}, {"member": "Mn", "note": "None is counted, though there may be one, in r²SCAN+rVV10. It isn't settled in HSE06 and DD-RSH-CAM."}, {"member": "Fe", "note": "None is counted, though there may be one, in r²SCAN+rVV10 and HSE06. It isn't settled in DD-RSH-CAM."}, {"member": "Ni", "note": "None was found in r²SCAN+rVV10 and HSE06. None is counted, though there may be one, in DD-RSH-CAM."}, {"member": "Cu", "note": "None was found in each method."}, {"member": "Zn", "note": "None is counted, though there may be one, in each method."}, {"member": "Mo", "note": "None is counted, though there may be one, in each method. It was also given starting structures that our other runs suggested, which other members may have lacked."}, {"member": "Ru", "note": "None was found in each method."}, {"member": "Pd", "note": "None was found in each method."}, {"member": "Ag", "note": "None was found in each method."}, {"member": "Ta", "note": "None is counted, though there may be one, in each method. It was also given starting structures that our other runs suggested, which other members may have lacked. At a charge of +1 it has taken one In's site in r²SCAN+rVV10, so the atom without a site is the host's."}, {"member": "W", "note": "None is counted, though there may be one, in each method. It was also given starting structures that our other runs suggested, which other members may have lacked. At a charge of +2, +1 and 0 it has taken one In's site in r²SCAN+rVV10, so the atom without a site is the host's."}, {"member": "Pt", "note": "None was found in each method."}, {"member": "Au", "note": "None was found in each method."}], "agreement": {"margin": 0.05, "all methods": {"on_each_member's_sign": {"agree": 2, "disagree": 0, "too_close_to_tell": 1}, "on_each_pair's_order": {"agree": 3, "disagree": 0}}, "HSE06 against r²SCAN+rVV10": {"on_each_member's_sign": {"agree": 2, "disagree": 0, "too_close_to_tell": 1}, "on_each_pair's_order": {"agree": 3, "disagree": 0}, "mean_difference": 0.0967, "mean_absolute_difference_as_percent_of_the_mean_size": 14.9, "mean_absolute_difference_in_changes_between_members_as_percent_of_their_mean_size": 9.0}, "DD-RSH-CAM against r²SCAN+rVV10": {"on_each_member's_sign": {"agree": 2, "disagree": 0, "too_close_to_tell": 1}, "on_each_pair's_order": {"agree": 3, "disagree": 0}, "mean_difference": 0.107, "mean_absolute_difference_as_percent_of_the_mean_size": 16.4, "mean_absolute_difference_in_changes_between_members_as_percent_of_their_mean_size": 12.0}}}, {"quantity": "formation energy from the elements at 0 K, with the Fermi level in mid-gap, in eV", "methods_and_checks": ["The guest comes from its element at 0 K, and any atom that it replaces returns to its own, so no compound limits their chemical potentials. The Fermi level is in the middle of HSE06's gap, and each method has its own lowest charge there. The elements have r²SCAN's structures and magnetic orders in each method, but for weak moments and moves worth under 0.05 eV, and any change that r²SCAN found in a larger supercell is added in each. Unless it's noted otherwise, the r²SCAN and rev-vdW-DF2 values are VASP's, shifted by our DFT code's difference from it on single points in r²SCAN. The HSE06 value comes from the same code and supercells as its levels, with no dispersion forces. The rev-vdW-DF2 value comes from single points in VASP on r²SCAN's structures and spins, at each charge within 0.5 eV of the lowest in r²SCAN. HSE06's and rev-vdW-DF2's formation energies haven't been checked against measurements."], "members": [{"member": "H", "r²SCAN+rVV10": 0.77, "HSE06": 0.75, "rev-vdW-DF2": 0.84}, {"member": "Li", "r²SCAN+rVV10": -1.0, "HSE06": -0.95, "rev-vdW-DF2": -0.89}, {"member": "B", "r²SCAN+rVV10": 3.18, "HSE06": 3.25, "rev-vdW-DF2": 3.11}, {"member": "C", "note": "The charge in mid-gap is 0 in r²SCAN+rVV10, 0 in HSE06, +1 in rev-vdW-DF2.", "r²SCAN+rVV10": 4.31, "HSE06": 4.55, "rev-vdW-DF2": 4.34}, {"member": "N", "r²SCAN+rVV10": 2.2, "HSE06": 2.54, "rev-vdW-DF2": 2.33}, {"member": "O", "note": "It was also given starting structures that our other runs suggested, which other members may have lacked.", "r²SCAN+rVV10": -1.38, "HSE06": -1.15, "rev-vdW-DF2": -1.31}, {"member": "F", "r²SCAN+rVV10": -2.79, "HSE06": -2.31, "rev-vdW-DF2": -2.57}, {"member": "Na", "r²SCAN+rVV10": -0.21, "HSE06": 0.0, "rev-vdW-DF2": 0.03}, {"member": "Mg", "r²SCAN+rVV10": -0.05, "HSE06": 0.03, "rev-vdW-DF2": 0.1}, {"member": "Al", "note": "The charge in mid-gap is +3 in r²SCAN+rVV10, +3 in HSE06, +2 in rev-vdW-DF2.", "r²SCAN+rVV10": 1.59, "HSE06": 1.56, "rev-vdW-DF2": 1.57}, {"member": "Cl", "r²SCAN+rVV10": 0.74, "HSE06": 1.09, "rev-vdW-DF2": 0.77}, {"member": "Ar", "note": "Its charges are probably the host's.", "r²SCAN+rVV10": 3.49, "HSE06": 3.91, "rev-vdW-DF2": 3.42}, {"member": "K", "r²SCAN+rVV10": 1.06, "HSE06": 1.46, "rev-vdW-DF2": 1.11}, {"member": "Ti", "note": "The charge in mid-gap is +2 in r²SCAN+rVV10, +2 in HSE06, +3 in rev-vdW-DF2. HSE06's value rests on elemental Ti, and a hybrid is poorly suited to a metal with partly filled d bands.", "r²SCAN+rVV10": 0.79, "HSE06": 0.55, "rev-vdW-DF2": 1.07}, {"member": "Cr", "r²SCAN+rVV10": 1.07, "rev-vdW-DF2": 1.62}, {"member": "Mn", "r²SCAN+rVV10": 0.42, "rev-vdW-DF2": 1.09}, {"member": "Fe", "note": "The charge in mid-gap is +1 in r²SCAN+rVV10, +2 in HSE06, +1 in rev-vdW-DF2. HSE06's value rests on elemental Fe, and a hybrid is poorly suited to a magnetic metal.", "r²SCAN+rVV10": 1.8, "HSE06": 1.16, "rev-vdW-DF2": 2.05}, {"member": "Ni", "note": "The charge in mid-gap is 0 in r²SCAN+rVV10, +1 in HSE06, 0 in rev-vdW-DF2. HSE06's value rests on elemental Ni, and a hybrid is poorly suited to a magnetic metal.", "r²SCAN+rVV10": 1.36, "HSE06": 0.73, "rev-vdW-DF2": 1.23}, {"member": "Cu", "r²SCAN+rVV10": 0.96, "HSE06": 0.7, "rev-vdW-DF2": 0.97}, {"member": "Zn", "r²SCAN+rVV10": 1.14, "HSE06": 1.07, "rev-vdW-DF2": 1.2}, {"member": "Mo", "note": "It was also given starting structures that our other runs suggested, which other members may have lacked.", "r²SCAN+rVV10": 3.24, "rev-vdW-DF2": 3.69}, {"member": "Ru", "note": "The charge in mid-gap is +1 in r²SCAN+rVV10, +1 in HSE06, +2 in rev-vdW-DF2. HSE06's value rests on elemental Ru, and a hybrid is poorly suited to a metal with partly filled d bands.", "r²SCAN+rVV10": 2.9, "HSE06": 2.44, "rev-vdW-DF2": 3.15}, {"member": "Pd", "note": "HSE06's value rests on elemental Pd, and a hybrid is poorly suited to a metal with partly filled d bands.", "r²SCAN+rVV10": 0.75, "HSE06": 0.41, "rev-vdW-DF2": 0.78}, {"member": "Ag", "r²SCAN+rVV10": 1.17, "HSE06": 1.11, "rev-vdW-DF2": 1.21}, {"member": "Ta", "note": "The charge in mid-gap is +2 in r²SCAN+rVV10, +2 in HSE06, +1 in rev-vdW-DF2. HSE06's value rests on elemental Ta, and a hybrid is poorly suited to a metal with partly filled d bands. It was also given starting structures that our other runs suggested, which other members may have lacked. At a charge of +1 it has taken one In's site in r²SCAN+rVV10, so the atom without a site is the host's.", "r²SCAN+rVV10": 3.32, "HSE06": 3.29, "rev-vdW-DF2": 3.31}, {"member": "W", "note": "HSE06's value rests on elemental W, and a hybrid is poorly suited to a metal with partly filled d bands. It was also given starting structures that our other runs suggested, which other members may have lacked. At a charge of +2, +1 and 0 it has taken one In's site in r²SCAN+rVV10, so the atom without a site is the host's.", "r²SCAN+rVV10": 4.3, "HSE06": 4.44, "rev-vdW-DF2": 4.15}, {"member": "Pt", "note": "HSE06's value rests on elemental Pt, and a hybrid is poorly suited to a metal with partly filled d bands.", "r²SCAN+rVV10": 1.39, "HSE06": 1.14, "rev-vdW-DF2": 1.47}, {"member": "Au", "r²SCAN+rVV10": 1.62, "HSE06": 1.6, "rev-vdW-DF2": 1.67}], "agreement": {"margin": 0.1, "all methods": {"on_each_member's_sign": {"agree": 26, "disagree": 0, "too_close_to_tell": 2}, "on_each_pair's_order": {"agree": 320, "disagree": 19, "too_close_to_tell": 39}}, "rev-vdW-DF2 against r²SCAN+rVV10": {"on_each_member's_sign": {"agree": 26, "disagree": 0, "too_close_to_tell": 2}, "on_each_pair's_order": {"agree": 342, "disagree": 7, "too_close_to_tell": 29}, "mean_difference": 0.12, "mean_absolute_difference_as_percent_of_the_mean_size": 8.7, "mean_absolute_difference_in_changes_between_members_as_percent_of_their_mean_size": 11.0}, "HSE06 against r²SCAN+rVV10": {"on_each_member's_sign": {"agree": 23, "disagree": 0, "too_close_to_tell": 2}, "on_each_pair's_order": {"agree": 262, "disagree": 10, "too_close_to_tell": 28}, "mean_difference": -0.0016, "mean_absolute_difference_as_percent_of_the_mean_size": 13.7, "mean_absolute_difference_in_changes_between_members_as_percent_of_their_mean_size": 18.8}}}, {"quantity": "its charge with the Fermi level in mid-gap", "methods_and_checks": ["Each member is one guest atom in a supercell at one k-point, corrected for the cell's size, and usually by a larger cell in r²SCAN, which in narrow gaps has four. With VASP its structures were searched for in PBEsol and relaxed in r²SCAN, with rVV10 where that is named. The hybrids HSE06 and DD-RSH-CAM, in our DFT code, start mainly from those and from each other's, and r²SCAN's levels are set against HSE06's band edges, so the three aren't independent. Spin–orbit coupling is left out. Where an element has several sites, members may be on different ones. A value that isn't settled is left out, and the members' own records have further doubts. On 104 measured levels r²SCAN was 14% of the gap off on average, which passed our mark. It missed on 3d metals on a site and in Ge. On 105 measured levels HSE06 was 13% of the gap off on average, which passed our mark. It missed on 3d metals on a site, on interstitials and in Ge. On 98 measured levels DD-RSH-CAM was 16% of the gap off on average, which passed our mark. It missed on 3d metals on a site, on interstitials, in Ge, on single acceptors, on interstitial hydrogen and on 3d metals. The tests of the method as it's run here weren't blind: the calculation, and our rules for which values count, were refined after results on those cases had been seen, though nothing was fitted to them. In earlier blind tests against measurement, all three passed our mark on hydrogen and missed it on single donors, and r²SCAN passed it on 3d metals and missed it on single acceptors. In the tallies, a charge of 0 or two equal charges count as too close to tell."], "members": [{"member": "H", "r²SCAN+rVV10": 1.0, "HSE06": 1.0, "DD-RSH-CAM": 1.0}, {"member": "Li", "r²SCAN+rVV10": 1.0, "HSE06": 1.0, "DD-RSH-CAM": 1.0}, {"member": "B", "r²SCAN+rVV10": 1.0, "HSE06": 1.0, "DD-RSH-CAM": 1.0}, {"member": "C", "r²SCAN+rVV10": 0.0, "HSE06": 0.0, "DD-RSH-CAM": 1.0}, {"member": "N", "r²SCAN+rVV10": 0.0, "HSE06": 0.0, "DD-RSH-CAM": 0.0}, {"member": "O", "note": "It was also given starting structures that our other runs suggested, which other members may have lacked.", "r²SCAN+rVV10": 0.0, "HSE06": 0.0, "DD-RSH-CAM": 0.0}, {"member": "F", "r²SCAN+rVV10": -1.0, "HSE06": -1.0, "DD-RSH-CAM": -1.0}, {"member": "Na", "r²SCAN+rVV10": 1.0, "HSE06": 1.0, "DD-RSH-CAM": 1.0}, {"member": "Mg", "r²SCAN+rVV10": 2.0, "HSE06": 2.0, "DD-RSH-CAM": 2.0}, {"member": "Al", "r²SCAN+rVV10": 3.0, "HSE06": 3.0, "DD-RSH-CAM": 3.0}, {"member": "Cl", "r²SCAN+rVV10": 1.0, "HSE06": 1.0, "DD-RSH-CAM": 1.0}, {"member": "Ar", "note": "Its charges are probably the host's.", "r²SCAN+rVV10": 0.0, "HSE06": 0.0, "DD-RSH-CAM": 0.0}, {"member": "K", "r²SCAN+rVV10": 1.0, "HSE06": 1.0, "DD-RSH-CAM": 1.0}, {"member": "Ti", "r²SCAN+rVV10": 2.0, "HSE06": 2.0}, {"member": "Cr", "r²SCAN+rVV10": 1.0}, {"member": "Mn", "r²SCAN+rVV10": 2.0}, {"member": "Fe", "r²SCAN+rVV10": 1.0, "HSE06": 2.0}, {"member": "Ni", "r²SCAN+rVV10": 0.0, "HSE06": 1.0, "DD-RSH-CAM": 2.0}, {"member": "Cu", "r²SCAN+rVV10": 1.0, "HSE06": 1.0, "DD-RSH-CAM": 1.0}, {"member": "Zn", "r²SCAN+rVV10": 2.0, "HSE06": 2.0, "DD-RSH-CAM": 2.0}, {"member": "Mo", "note": "It was also given starting structures that our other runs suggested, which other members may have lacked.", "r²SCAN+rVV10": 1.0}, {"member": "Ru", "r²SCAN+rVV10": 1.0, "HSE06": 1.0, "DD-RSH-CAM": 1.0}, {"member": "Pd", "r²SCAN+rVV10": 0.0, "HSE06": 0.0, "DD-RSH-CAM": 0.0}, {"member": "Ag", "r²SCAN+rVV10": 1.0, "HSE06": 1.0, "DD-RSH-CAM": 1.0}, {"member": "Ta", "note": "It was also given starting structures that our other runs suggested, which other members may have lacked. At a charge of +1 it has taken one In's site in r²SCAN+rVV10, so the atom without a site is the host's.", "r²SCAN+rVV10": 2.0, "HSE06": 2.0, "DD-RSH-CAM": 3.0}, {"member": "W", "note": "It was also given starting structures that our other runs suggested, which other members may have lacked. At a charge of +2, +1 and 0 it has taken one In's site in r²SCAN+rVV10, so the atom without a site is the host's.", "r²SCAN+rVV10": 2.0, "HSE06": 2.0, "DD-RSH-CAM": 2.0}, {"member": "Pt", "r²SCAN+rVV10": 0.0, "HSE06": 0.0, "DD-RSH-CAM": 0.0}, {"member": "Au", "r²SCAN+rVV10": 1.0, "HSE06": 1.0, "DD-RSH-CAM": 1.0}], "agreement": {"all methods": {"on_each_member's_sign": {"agree": 18, "disagree": 0, "too_close_to_tell": 7}, "on_each_pair's_order": {"agree": 185, "disagree": 10, "too_close_to_tell": 105}}, "HSE06 against r²SCAN+rVV10": {"on_each_member's_sign": {"agree": 18, "disagree": 0, "too_close_to_tell": 7}, "on_each_pair's_order": {"agree": 199, "disagree": 0, "too_close_to_tell": 101}, "mean_difference": 0.08, "mean_absolute_difference_as_percent_of_the_mean_size": 8.0, "mean_absolute_difference_in_changes_between_members_as_percent_of_their_mean_size": 15.4}, "DD-RSH-CAM against r²SCAN+rVV10": {"on_each_member's_sign": {"agree": 16, "disagree": 0, "too_close_to_tell": 7}, "on_each_pair's_order": {"agree": 157, "disagree": 10, "too_close_to_tell": 86}, "mean_difference": 0.174, "mean_absolute_difference_as_percent_of_the_mean_size": 18.2, "mean_absolute_difference_in_changes_between_members_as_percent_of_their_mean_size": 32.3}}}, {"quantity": "the distance from the guest to its nearest atom at that charge, in Å", "methods_and_checks": ["It is VASP's, in the first supercell, after a search in PBEsol, and wasn't checked against measurement. Each functional relaxes from the last one's structure, and stops once it's predicted to gain under 8 meV more (16 in r²SCAN, after its first step), so distances may be a few hundredths of an Å off its own minimum, or still the last one's."], "members": [{"member": "H", "r²SCAN+rVV10": 1.4}, {"member": "Li", "r²SCAN+rVV10": 2.54}, {"member": "B", "r²SCAN+rVV10": 1.73}, {"member": "C", "r²SCAN+rVV10": 1.69}, {"member": "N", "r²SCAN+rVV10": 1.63}, {"member": "O", "note": "It was also given starting structures that our other runs suggested, which other members may have lacked.", "r²SCAN+rVV10": 1.59}, {"member": "F", "r²SCAN+rVV10": 2.37}, {"member": "Na", "r²SCAN+rVV10": 2.62}, {"member": "Mg"}, {"member": "Al", "r²SCAN+rVV10": 2.43}, {"member": "Cl", "r²SCAN+rVV10": 2.14}, {"member": "Ar", "note": "Its charges are probably the host's.", "r²SCAN+rVV10": 2.78}, {"member": "K", "r²SCAN+rVV10": 2.88}, {"member": "Ti", "r²SCAN+rVV10": 2.49}, {"member": "Cr"}, {"member": "Mn", "r²SCAN+rVV10": 2.49}, {"member": "Fe", "r²SCAN+rVV10": 2.44}, {"member": "Ni", "r²SCAN+rVV10": 2.29}, {"member": "Cu", "r²SCAN+rVV10": 2.43}, {"member": "Zn", "r²SCAN+rVV10": 2.48}, {"member": "Mo", "note": "It was also given starting structures that our other runs suggested, which other members may have lacked."}, {"member": "Ru", "r²SCAN+rVV10": 2.34}, {"member": "Pd", "r²SCAN+rVV10": 2.49}, {"member": "Ag", "r²SCAN+rVV10": 2.6}, {"member": "Ta", "note": "It was also given starting structures that our other runs suggested, which other members may have lacked. At a charge of +1 it has taken one In's site in r²SCAN+rVV10, so the atom without a site is the host's.", "r²SCAN+rVV10": 2.41}, {"member": "W", "note": "It was also given starting structures that our other runs suggested, which other members may have lacked. At a charge of +2, +1 and 0 it has taken one In's site in r²SCAN+rVV10, so the atom without a site is the host's.", "r²SCAN+rVV10": 2.41}, {"member": "Pt", "r²SCAN+rVV10": 2.41}, {"member": "Au", "r²SCAN+rVV10": 2.46}]}]}